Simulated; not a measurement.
{"material": "amorphous Si₉₄Y₆ oxynitride with 35% N", "family": "silicate, aluminate and oxynitride glasses", "design": {"Al": 0, "Mg": 0, "Sr": 0, "La": 0, "Y": 6, "Sc": 0, "Ta": 0, "Ti": 0, "nitrogen": 35}, "nominal_atomic_percent": {"Si": 35.12, "Y": 2.24, "O": 40.72, "N": 21.92}, "method": "One small cell of this glass, which a learned potential quenched from the melt. r²SCAN in the DFT code relaxed the atoms without spin, in a cell whose volume the potential had set, and HSE06 was run on the result. A gap lies between a cell's highest filled and lowest empty levels at Γ, so tail and defect states count. The formation energy is from the elements' crystals and O₂ and N₂ molecules, with no correction. The quench is many orders of magnitude faster than any real melt's, and the glass has no hydrogen or pores, so a deposited film may be denser or lighter. This composition may crystallise, unmix or lose nitrogen when it is really melted.", "check_against_measurements": "None of these values has been checked against measurements.", "atoms_in_the_cell": {"N": 18, "O": 34, "Si": 29, "Y": 2}, "shows_crystalline_order": false, "formation_energy_ev_per_atom": -2.238, "r2scan_gap_ev": 3.83, "hse06_gap_ev": 4.75, "relaxation": {"converged": true, "steps": 8, "energy_change_ev": -0.119, "largest_force_left_ev_per_angstrom": 0.045}, "structure_from_the_learned_potential": {"cubic_cell_side_angstrom": 10.234, "positions_angstrom": {"N": [[3.118, 5.689, 7.784], [5.945, 5.793, 7.405], [3.314, 6.172, 5.033], [1.548, 9.178, 8.876], [1.911, 3.97, 9.857], [5.069, 8.502, 0.386], [8.305, 5.282, 6.495], [8.927, 10.167, 5.651], [6.725, 9.091, 7.574], [9.547, 2.618, 6.657], [9.224, 4.32, 0.834], [5.441, 0.83, 1.885], [0.887, 4.901, 5.742], [0.995, 1.516, 4.563], [3.916, 5.941, 0.416], [1.287, 0.106, 6.625], [7.833, 7.907, 5.435], [1.462, 7.576, 6.301]], "O": [[7.561, 9.454, 0.995], [0.193, 2.238, 2.057], [9.474, 8.5, 7.713], [4.542, 3.272, 1.086], [8.241, 6.907, 1.466], [7.054, 10.157, 3.728], [5.807, 2.145, 4.316], [5.911, 0.557, 9.533], [4.224, 7.347, 2.853], [6.516, 4.993, 1.046], [1.41, 6.644, 9.739], [0.577, 6.34, 3.352], [3.854, 9.703, 7.731], [9.135, 8.822, 3.065], [4.717, 3.736, 6.138], [6.078, 6.123, 4.592], [4.311, 3.626, 8.718], [9.839, 2.389, 9.384], [10.105, 8.565, 0.667], [9.377, 4.102, 3.622], [7.549, 3.506, 8.383], [7.882, 5.964, 9.292], [1.719, 3.92, 3.357], [8.073, 0.938, 8.207], [10.102, 4.674, 8.308], [7.773, 2.304, 2.496], [2.438, 8.219, 1.233], [2.771, 9.655, 4.24], [4.662, 4.891, 2.904], [3.567, 1.486, 5.597], [2.413, 1.796, 8.155], [3.319, 1.476, 0.101], [2.863, 1.753, 2.614], [5.845, 1.466, 6.928]], "Si": [[0.816, 8.689, 7.322], [3.034, 2.736, 9.318], [8.732, 8.447, 1.51], [7.996, 5.543, 0.633], [6.512, 0.466, 8.031], [7.146, 6.354, 5.77], [5.993, 9.898, 0.678], [2.452, 0.166, 8.053], [9.121, 3.228, 2.239], [4.539, 4.691, 7.446], [4.061, 1.782, 1.52], [8.739, 2.377, 8.178], [8.234, 9.243, 4.357], [8.217, 8.956, 6.785], [0.569, 4.89, 4.009], [6.561, 1.344, 3.106], [0.152, 3.886, 9.751], [2.598, 5.539, 9.504], [10.131, 1.167, 5.857], [4.934, 4.796, 1.326], [1.437, 2.338, 3.125], [2.312, 0.582, 5.196], [3.984, 7.549, 1.207], [1.292, 8.201, 0.019], [2.177, 6.056, 6.285], [5.01, 2.177, 5.736], [4.563, 6.081, 3.967], [9.819, 4.391, 6.691], [7.429, 5.095, 7.993]], "Y": [[2.054, 7.751, 3.918], [4.991, 7.987, 8.361]]}}, "structure_relaxed_by_dft": {"cubic_cell_side_angstrom": 10.234, "positions_angstrom": {"N": [[3.113, 5.683, 7.789], [5.943, 5.778, 7.423], [3.341, 6.191, 5.03], [1.547, 9.169, 8.869], [1.892, 3.972, 9.866], [5.069, 8.507, 0.346], [8.308, 5.278, 6.504], [8.939, 10.152, 5.64], [6.729, 9.102, 7.568], [9.561, 2.619, 6.664], [9.2, 4.309, 0.833], [5.442, 0.832, 1.875], [0.903, 4.914, 5.732], [0.993, 1.483, 4.552], [3.9, 5.946, 0.434], [1.279, 0.111, 6.636], [7.834, 7.896, 5.437], [1.484, 7.585, 6.288]], "O": [[7.561, 9.456, 1.005], [0.171, 2.229, 2.069], [9.486, 8.504, 7.69], [4.518, 3.273, 1.079], [8.217, 6.902, 1.457], [7.055, 10.163, 3.736], [5.766, 2.132, 4.321], [5.932, 0.576, 9.532], [4.254, 7.346, 2.841], [6.499, 5.001, 1.045], [1.404, 6.647, 9.738], [0.634, 6.319, 3.324], [3.845, 9.787, 7.748], [9.118, 8.794, 3.07], [4.736, 3.748, 6.143], [6.11, 6.101, 4.565], [4.302, 3.596, 8.705], [9.846, 2.375, 9.381], [10.113, 8.552, 0.69], [9.396, 4.103, 3.628], [7.56, 3.498, 8.395], [7.885, 5.957, 9.284], [1.728, 3.894, 3.353], [8.084, 0.928, 8.19], [10.098, 4.677, 8.312], [7.755, 2.323, 2.533], [2.456, 8.231, 1.226], [2.85, 9.659, 4.308], [4.653, 4.863, 2.919], [3.519, 1.548, 5.652], [2.33, 1.825, 8.185], [3.33, 1.455, 0.085], [2.848, 1.721, 2.595], [5.846, 1.478, 6.934]], "Si": [[0.829, 8.685, 7.306], [3.017, 2.739, 9.328], [8.727, 8.435, 1.517], [7.975, 5.542, 0.62], [6.517, 0.476, 8.028], [7.165, 6.339, 5.751], [6.0, 9.901, 0.662], [2.419, 0.202, 8.067], [9.11, 3.228, 2.256], [4.54, 4.686, 7.453], [4.054, 1.778, 1.509], [8.744, 2.367, 8.175], [8.227, 9.236, 4.355], [8.224, 8.954, 6.782], [0.601, 4.891, 3.993], [6.545, 1.342, 3.123], [0.131, 3.876, 9.753], [2.589, 5.542, 9.521], [10.139, 1.169, 5.859], [4.916, 4.796, 1.334], [1.43, 2.326, 3.119], [2.315, 0.578, 5.209], [3.999, 7.561, 1.204], [1.303, 8.208, 0.02], [2.192, 6.068, 6.278], [4.989, 2.181, 5.755], [4.584, 6.078, 3.964], [9.849, 4.389, 6.686], [7.434, 5.082, 7.99]], "Y": [[2.078, 7.776, 3.889], [4.942, 8.01, 8.293]]}}, "run_times": ["a learned potential's quench at 7 K/ps in LAMMPS, 4 melts to a run, 4 runs (396 to 399 atoms): 4,353 to 4,503 s each on 4 vCPUs (AMD EPYC).", "a learned potential's quench of 6 small cells in LAMMPS (83 atoms): 278 s on 4 vCPUs (AMD EPYC).", "r²SCAN relaxation, 6 runs (78 to 83 atoms): 14 to 108 s each on 16 vCPUs (AMD EPYC, Intel Xeon).", "r²SCAN single point, 6 runs (78 to 83 atoms): 6 to 10 s each on 16 vCPUs (AMD EPYC, Intel Xeon).", "HSE06 single point, 6 runs (78 to 83 atoms): 11 to 33 s each on 16 vCPUs (AMD EPYC, Intel Xeon)."]}